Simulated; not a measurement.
{"material": "P-43m Cu₃VSe₄(110) on P-4m2 InGaP₂(112) [zincblende (110)]", "family": "junctions of semiconductors and insulators", "design": {"substrate": "InGaP2", "film": "Cu3VSe4", "fit": 1}, "method": "One abrupt interface between two stoichiometric slabs in vacuum, at 0 K, with the film strained to the substrate. Indices are on the axes of each space group's standard setting. Each crystal was relaxed beforehand in r²SCAN+rVV10 in VASP. The learned potential PET-MAD ranked its faces and endings, and with D3 chose the arrangement, and but for magnetic metals and some other magnets set the film's thinning and inner displacements and each slab's far face, which DFT holds as they are. r²SCAN+rVV10 in our DFT code (PAW, 480 eV, dipole correction) relaxed up to 6 Å on each side of the interface, and the same atoms of each slab alone, for up to three pairs of endings. The values are those of the pair with the highest work of separation less the cost of its two cuts, which is the potential's less what the bare slabs gain in DFT. That pair's bare film is then compared, by its shape, with a table, made once beforehand, of the substrates that this library's calculations relaxed for the same cut of its face. Here the most like of them lies clearly above the lowest in a cell that tiles this one, of those with no more paired anions. So the film is also started from that lowest slab, strained to fit, and relaxed and run in the same way as the search's. It ends 0.16 J/m² lower, so the work of separation, the film's bare levels and the dipole are that film's. The field that carries the film's band edges to the interface in the joined cell is still fitted with the search's own film. Band edges are those of the unstrained bulk crystals in HSE06, plus any spin–orbit shift, lined up by the atoms' potentials in each slab's middle, and followed to the interface along any field there. The spin–orbit shifts of InGaP₂ and Cu₃VSe₄ are from r²SCAN in VASP.", "check_against_measurements": {"summary": "The valence offsets were compared with published measurements on 103 pairs, whatever face was measured, and the conduction offsets on 40, many of them derived from measured gaps. They were 0.91 and 0.93 eV off (root mean square). Half of the valence offsets were within 0.38 eV, but 19 missed by over 1 eV, and the worst by 3.9 eV. Sorted afterwards, those with a face that is said to be made neutral by a partly filled plane, or with a warning of a field, did no better than predicting no change, and those with a gap of over 6 eV were about 1.2 eV off. The work and the dipole are unchecked. About a fifth of the library was added after this comparison: most of its magnets, ordered alloys and semimetals, every crystal of over 24 atoms, and those with Pr, Nd or a noble gas.", "properties": {"valence offset": {"bar": "missed, with a mean error in a change of 0.92 eV, against a bar of 0.35 and 1.76 for predicting no change", "least_change_taken_as_resolved": "0.95 eV"}, "conduction offset": {"bar": "missed, with a mean error in a change of 0.70 eV, against a bar of 0.35 and 1.42 for predicting no change", "least_change_taken_as_resolved": "0.95 eV"}}}, "warnings": ["InGaP₂ is a small ordered cell, which stands for a crystal whose mixed atoms are usually disordered. Its gap and band edges may differ from a random one's by a few tenths of an eV.", "Nothing tests how far the two crystals would react in time, or whether this interface could be grown. Other faces, endings or oxygen contents can give very different values."], "caution": "Some of these results are doubtful; see the notes after them.", "substrate": {"formula": "InGaP2", "space_group": "P-4m2", "lattice_lengths_A": [3.985, 3.985, 5.709], "face": "(112)", "cells_in_the_ending": 1, "outer_planes_before_relaxing": "InGaP₂, InGaP₂ at 2.1 Å", "on_the_relaxed_bare_face": "each element's outermost atom lies at a depth of 0.0 Å for P, 0.7 Å for In and 0.8 Å for Ga", "hse06_gap_eV": 1.78, "r2scan_rvv10_gap_without_spin_orbit_coupling_eV": 1.39, "spin_orbit_coupling_included": true, "bare_ionisation_energy_eV": 5.57, "bare_electron_affinity_eV": 3.79}, "film": {"formula": "Cu3VSe4", "space_group": "P-43m", "lattice_lengths_A": [5.546, 5.546, 5.546], "face": "(110)", "cells_in_the_ending": 1, "outer_planes_before_relaxing": "CuSe, CuVSe₂ at 2.0 Å (the cut goes through a plane of Cu₂Se₂, and leaves it partly filled, with CuSe)", "on_the_relaxed_bare_face": "each element's outermost atom lies at a depth of 0.0 Å for Se, 1.8 Å for V and 1.8 Å for Cu", "note": "The lattice lengths are the unstrained crystal's, and the bare levels the strained film's.", "hse06_gap_eV": 1.7, "r2scan_rvv10_gap_without_spin_orbit_coupling_eV": 0.99, "spin_orbit_coupling_included": true, "bare_ionisation_energy_eV": 6.66, "bare_electron_affinity_eV": 4.96}, "fit": "1 cell of Cu₃VSe₄(110) on 1 of InGaP₂(112), with [001] along [1-10], in 45.2 Å² and 92 atoms; the film is strained by +2.3% and +1.6% in the plane and −1.5% along its normal", "values": {"valence_offset_eV": 0.25, "conduction_offset_eV": 0.17, "work_of_separation_J_per_m2": 0.75, "shortest_distance_across_A": 2.19, "interface_dipole_eV": 1.34, "alignment": "staggered (type II), with the lower conduction edge in InGaP₂ and the higher valence edge in Cu₃VSe₄"}, "standard_errors": {}, "definitions": {"valence_offset_eV": "The film's valence edge less the substrate's.", "conduction_offset_eV": "The film's conduction edge less the substrate's.", "work_of_separation_J_per_m2": "The energy to part the interface into two relaxed slabs, with the film still strained.", "shortest_distance_across_A": "The shortest distance between an atom of the substrate and one of the film.", "interface_dipole_eV": "How far joining raises the film's levels against the substrate's, from where a common vacuum level puts them."}, "search": ["the learned potential PET-MAD, with D3's dispersion, relaxed 32 placings, and has a work of separation of 0.91 J/m² for this one, against its own bare slabs", "InGaP₂ ends, before relaxing and in one cell of its face, in InGaP₂, InGaP₂ at 2.1 Å", "Cu₃VSe₄ ends, before relaxing and in one cell of its face, in CuSe, CuVSe₂ at 2.0 Å (the cut goes through a plane of Cu₂Se₂, and leaves it partly filled, with CuSe)", "InGaP₂'s indices are on its ordered cell's axes, and its (112) is the (110) face of its parent zincblende"], "other_endings": [], "bonding": "shortest distance across 2.19 Å (Cu–P, the film's atom first); contacts within 1.17 times their covalent radii and 0.7 Å of both atoms' shortest: Cu–P 2.2 per nm² at 2.19 Å, Se–In 2.2 per nm² at 2.78 Å", "structure": {"cell_A": [[5.635, 0.0, 0.0], [0.0, 8.022, 0.0], [0.0, 0.0, 60.48]], "symbols": "P In Ga P P In Ga P P In Ga P P In Ga P P In Ga P P In Ga P P In Ga P P In Ga P P In Ga P P In Ga P P In Ga P Cu Se Cu V Se Se Se Cu Cu Se Cu V Se Se Se Cu Cu Se Cu V Se Se Se Cu Cu Se Cu V Se Se Se Cu Cu Se Cu V Se Se Se Cu Cu Se Cu V Se Se Se Cu", "substrate_atoms": 44, "positions_from_the_learned_potential_A": [[4.18, 1.66, 7.5], [5.26, 3.82, 8.16], [5.23, 7.75, 8.22], [3.95, 5.89, 7.65], [1.4, 7.71, 9.71], [2.82, 1.78, 9.67], [2.81, 5.79, 9.75], [1.41, 3.87, 9.89], [4.22, 5.73, 11.69], [5.62, 7.84, 11.82], [5.62, 3.8, 11.82], [4.18, 1.89, 11.84], [1.41, 3.74, 13.71], [2.82, 5.83, 13.8], [2.82, 1.82, 13.8], [1.41, 7.92, 13.88], [4.23, 1.76, 15.72], [-0.0, 3.85, 15.8], [-0.0, 7.86, 15.8], [4.23, 5.95, 15.89], [1.41, 7.8, 17.72], [2.82, 1.87, 17.81], [2.82, 5.89, 17.81], [1.41, 3.97, 17.89], [4.23, 5.83, 19.73], [-0.0, 7.92, 19.81], [-0.0, 3.91, 19.81], [4.23, 1.99, 19.9], [1.41, 3.85, 21.73], [2.82, 5.94, 21.82], [2.82, 1.93, 21.82], [1.41, 0.01, 21.9], [4.2, 1.86, 23.76], [5.62, 3.94, 23.79], [5.63, 7.98, 23.81], [4.23, 6.05, 23.9], [1.4, 7.92, 25.73], [2.87, 1.96, 25.93], [2.79, 6.02, 25.81], [1.43, 4.06, 25.88], [4.08, 5.88, 27.79], [5.43, 8.02, 27.66], [5.31, 3.95, 27.39], [4.16, 2.12, 28.13], [2.54, 1.9, 52.53], [1.48, 3.87, 52.98], [0.04, 3.92, 51.08], [2.86, 3.93, 51.07], [4.26, 1.95, 51.03], [4.17, 5.8, 51.17], [1.5, 3.95, 49.16], [2.86, 5.94, 49.18], [2.79, 1.92, 49.14], [1.49, 7.92, 49.14], [0.04, 7.92, 47.22], [2.85, 7.92, 47.22], [4.22, 6.01, 47.22], [4.22, 1.81, 47.22], [1.48, 7.92, 45.31], [2.82, 1.91, 45.29], [2.82, 5.92, 45.29], [1.48, 3.91, 45.27], [0.04, 3.91, 43.36], [2.85, 3.91, 43.36], [4.22, 2.0, 43.36], [4.22, 5.82, 43.36], [1.48, 3.91, 41.45], [2.82, 5.92, 41.43], [2.82, 1.91, 41.43], [1.48, 7.92, 41.41], [0.04, 7.92, 39.5], [2.85, 7.92, 39.49], [4.22, 6.01, 39.49], [4.22, 1.81, 39.5], [1.48, 7.92, 37.58], [2.82, 1.91, 37.56], [2.82, 5.92, 37.56], [1.48, 3.91, 37.54], [0.04, 3.91, 35.63], [2.85, 3.91, 35.63], [4.22, 2.0, 35.63], [4.22, 5.82, 35.63], [1.49, 3.91, 33.72], [2.79, 5.92, 33.71], [2.81, 1.89, 33.71], [1.45, 7.92, 33.71], [5.62, 7.93, 31.79], [2.81, 7.94, 31.8], [4.17, 6.01, 31.74], [4.13, 1.78, 31.74], [1.47, 0.05, 29.88], [3.11, 6.4, 29.67]], "relaxed_positions_A": [[4.18, 1.66, 7.5], [5.26, 3.82, 8.16], [5.23, 7.75, 8.22], [3.95, 5.89, 7.65], [1.4, 7.71, 9.71], [2.82, 1.78, 9.67], [2.81, 5.79, 9.75], [1.41, 3.87, 9.89], [4.22, 5.73, 11.69], [5.62, 7.84, 11.82], [5.62, 3.8, 11.82], [4.18, 1.89, 11.84], [1.41, 3.74, 13.71], [2.82, 5.83, 13.8], [2.82, 1.82, 13.8], [1.41, 7.92, 13.88], [4.23, 1.76, 15.72], [0.0, 3.85, 15.8], [0.0, 7.86, 15.8], [4.23, 5.95, 15.89], [1.41, 7.8, 17.72], [2.82, 1.87, 17.81], [2.82, 5.89, 17.81], [1.41, 3.97, 17.89], [4.23, 5.83, 19.73], [0.0, 7.92, 19.81], [0.0, 3.91, 19.81], [4.23, 1.99, 19.9], [1.41, 3.85, 21.73], [2.82, 5.94, 21.82], [2.82, 1.93, 21.82], [1.41, 0.01, 21.9], [4.19, 1.86, 23.76], [5.62, 3.94, 23.8], [5.63, 7.99, 23.81], [4.23, 6.05, 23.91], [1.4, 7.93, 25.75], [2.87, 1.96, 25.95], [2.79, 6.02, 25.82], [1.44, 4.06, 25.88], [4.07, 5.88, 27.81], [5.42, 8.02, 27.68], [5.3, 3.94, 27.38], [4.15, 2.12, 28.15], [2.53, 1.9, 52.52], [1.47, 3.87, 52.97], [0.03, 3.92, 51.06], [2.86, 3.93, 51.06], [4.25, 1.95, 51.02], [4.16, 5.79, 51.16], [1.49, 3.94, 49.15], [2.85, 5.94, 49.17], [2.78, 1.91, 49.13], [1.48, 7.92, 49.12], [0.03, 7.92, 47.21], [2.84, 7.92, 47.21], [4.21, 6.01, 47.21], [4.21, 1.81, 47.21], [1.47, 7.92, 45.3], [2.81, 1.9, 45.28], [2.81, 5.92, 45.28], [1.47, 3.91, 45.26], [0.03, 3.91, 43.35], [2.84, 3.91, 43.35], [4.21, 2.0, 43.35], [4.21, 5.82, 43.35], [1.47, 3.91, 41.44], [2.81, 5.92, 41.42], [2.81, 1.91, 41.41], [1.47, 7.92, 41.4], [0.03, 7.92, 39.48], [2.84, 7.92, 39.48], [4.21, 6.01, 39.48], [4.21, 1.81, 39.48], [1.47, 7.92, 37.57], [2.81, 1.9, 37.55], [2.81, 5.92, 37.55], [1.47, 3.91, 37.53], [0.03, 3.91, 35.62], [2.84, 3.91, 35.62], [4.21, 2.0, 35.62], [4.21, 5.82, 35.62], [1.47, 3.9, 33.71], [2.79, 5.91, 33.7], [2.8, 1.9, 33.7], [1.45, 7.92, 33.71], [5.63, 7.93, 31.79], [2.82, 7.94, 31.81], [4.18, 6.01, 31.74], [4.14, 1.78, 31.74], [1.5, 0.03, 29.87], [3.09, 6.34, 29.7]], "largest_force_eV_per_A": 0.016}, "notes_on_the_results": {"warnings": ["Cu₃VSe₄'s bare levels, and so the dipole, are those of its partly filled plane, and may be far from a real surface's. So may the line-up, where the crystals hardly bond.", "Alone, the slab of Cu₃VSe₄ has rearranged, moving an atom of Cu by 4.0 Å. Its bare levels are that slab's, and the work is measured against it.", "The joined cell is the search's own, and wasn't started again from the lower bare film, so it may not be the lowest. A lower one would have a higher work, and could have another line-up and dipole.", "The comparison with measurements had each search's own bare slabs and joined cell, so it doesn't test a work that is found this way."]}, "run_times": ["structure search with the learned potential PET-MAD and D3 (92 atoms): 201 s on 16 vCPUs (AMD EPYC).", "r²SCAN+rVV10 potentials and edges of a bulk crystal in our DFT code, 2 runs (4 to 8 atoms): 5 to 6 s each on 16 vCPUs (AMD EPYC, Intel Xeon).", "HSE06 band edges of a bulk crystal in our DFT code, 2 runs (4 to 8 atoms): 8 to 11 s each on 16 vCPUs (AMD EPYC, Intel Xeon).", "r²SCAN+rVV10 relaxation of a slab in our DFT code, 3 runs (44 to 92 atoms): 42 to 262 s each on 16 vCPUs (Intel Xeon).", "r²SCAN+rVV10 single point of a slab in our DFT code, 3 runs (44 to 92 atoms): 50 to 149 s each on 16 vCPUs (Intel Xeon).", "r²SCAN+rVV10 relaxation of the film that starts from the table's slab in our DFT code (48 atoms): 75 s on 16 vCPUs (Intel Xeon).", "r²SCAN+rVV10 single point of the film that starts from the table's slab in our DFT code (48 atoms): 78 s on 16 vCPUs (Intel Xeon).", "HSE06 band edges of InGaP₂, at listed points and over the zone, in our DFT code (4 atoms): 10 s on 16 vCPUs (Intel Xeon).", "HSE06 band edges of Cu₃VSe₄, at listed points and over the zone, in our DFT code (8 atoms): 19 s on 16 vCPUs (AMD EPYC)."]}